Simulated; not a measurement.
{"series": "Adsorption of Ti(NMe2)4 on H-ended (100) faces", "what_changes": "the semiconductor", "about": "These values are gathered from the members' own records, and the series may have further members that aren't given here. A pair of members is compared in the methods that have both. The methods disagree on it if two put it in opposite orders, each by more than any stated margin, and it's otherwise too close to tell if one is within that margin. Signs are counted likewise. A percentage is null where the mean size is within the margin. Agreement between methods doesn't show that they're right.", "quantities": [{"quantity": "adsorption energy, in eV", "methods_and_checks": ["Plane-wave PAW DFT, with one adsorbate in a periodic slab's cell. A learned potential proposed the poses, r²SCAN+rVV10 relaxed the best, and the other functionals took its lowest structure, which they relaxed again on metals and left as it was elsewhere, so another form may be lower in them. Each value is for the lowest structure found in which the adsorbate stays whole, counted from the clean slab and the free adsorbate, and is negative for binding. A member that reacted in every start, or in effect in its lowest structure, is missing. Reactions weren't searched for and no barrier was calculated, so a member with no remark on a lower product may be only metastable too. Members can also differ in their cell, as each one's coverage shows, and unlike surfaces in their slab's thickness and in how fully they're ended."], "members": [{"member": "Si(100)-(2×1), with one H on each dimer atom", "note": "0.8 per nm²; no bond to the surface; its class is unchecked against measurements", "r²SCAN+rVV10": -0.63, "rev-vdW-DF2": -0.6, "RPBE-D3": -0.61, "HSE06-D3": -0.76, "ωB97M-V": -0.76}, {"member": "Si₀.₅Ge₀.₅(100)-(2×1), with one H on each dimer atom", "note": "0.8 per nm²; no bond to the surface; its class is unchecked against measurements", "r²SCAN+rVV10": -0.65, "rev-vdW-DF2": -0.6, "RPBE-D3": -0.63, "HSE06-D3": -0.79, "ωB97M-V": -0.77}, {"member": "Ge(100)-(2×1), with one H on each dimer atom", "note": "0.8 per nm²; no bond to the surface; its class is unchecked against measurements", "r²SCAN+rVV10": -0.66, "rev-vdW-DF2": -0.58, "RPBE-D3": -0.62, "HSE06-D3": -0.8, "ωB97M-V": -0.76}], "agreement": {"margin": 0.05, "all methods": {"on_each_member's_sign": {"agree": 3, "disagree": 0}, "on_each_pair's_order": {"agree": 0, "disagree": 0, "too_close_to_tell": 3}}, "rev-vdW-DF2 against r²SCAN+rVV10": {"on_each_member's_sign": {"agree": 3, "disagree": 0}, "on_each_pair's_order": {"agree": 0, "disagree": 0, "too_close_to_tell": 3}, "mean_difference": 0.0533, "mean_absolute_difference_as_percent_of_the_mean_size": 8.2, "mean_absolute_difference_in_changes_between_members_as_percent_of_their_mean_size": null}, "RPBE-D3 against r²SCAN+rVV10": {"on_each_member's_sign": {"agree": 3, "disagree": 0}, "on_each_pair's_order": {"agree": 0, "disagree": 0, "too_close_to_tell": 3}, "mean_difference": 0.0267, "mean_absolute_difference_as_percent_of_the_mean_size": 4.1, "mean_absolute_difference_in_changes_between_members_as_percent_of_their_mean_size": null}, "HSE06-D3 against r²SCAN+rVV10": {"on_each_member's_sign": {"agree": 3, "disagree": 0}, "on_each_pair's_order": {"agree": 0, "disagree": 0, "too_close_to_tell": 3}, "mean_difference": -0.137, "mean_absolute_difference_as_percent_of_the_mean_size": 21.1, "mean_absolute_difference_in_changes_between_members_as_percent_of_their_mean_size": null}, "ωB97M-V against r²SCAN+rVV10": {"on_each_member's_sign": {"agree": 3, "disagree": 0}, "on_each_pair's_order": {"agree": 0, "disagree": 0, "too_close_to_tell": 3}, "mean_difference": -0.117, "mean_absolute_difference_as_percent_of_the_mean_size": 18.0, "mean_absolute_difference_in_changes_between_members_as_percent_of_their_mean_size": null}}}]}